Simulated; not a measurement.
{"material": "P2₁/c As₂Se₃(010) on R-3m KErS₂(10-14)", "family": "junctions of semiconductors and insulators", "design": {"substrate": "KErS2", "film": "As2Se3", "fit": 1}, "method": "One abrupt interface between two stoichiometric slabs in vacuum, at 0 K, with the film strained to the substrate. Indices are on the axes of each space group's standard setting. Each crystal was relaxed beforehand in r²SCAN+rVV10 in VASP. The learned potential PET-MAD ranked its faces and endings, and with D3 chose the arrangement, and but for magnetic metals and some other magnets set the film's thinning and inner displacements and each slab's far face, which DFT holds as they are. r²SCAN+rVV10 in our DFT code (PAW, 480 eV, dipole correction) relaxed up to 6 Å on each side of the interface, and the same atoms of each slab alone, for up to three pairs of endings. The values are those of the pair with the highest work of separation less the cost of its two cuts, which is the potential's less what the bare slabs gain in DFT. Band edges are those of the unstrained bulk crystals in HSE06, plus any spin–orbit shift from r²SCAN in VASP, lined up by the atoms' potentials in each slab's middle, and followed to the interface along any field there.", "check_against_measurements": {"summary": "The valence offsets were compared with published measurements on 103 pairs, whatever face was measured, and the conduction offsets on 40, many of them derived from measured gaps. They were 0.91 and 0.93 eV off (root mean square). Half of the valence offsets were within 0.38 eV, but 19 missed by over 1 eV, and the worst by 3.9 eV. Sorted afterwards, those with a face that is said to be made neutral by a partly filled plane, or with a warning of a field, did no better than predicting no change, and those with a gap of over 6 eV were about 1.2 eV off. The work and the dipole are unchecked. About a fifth of the library was added after this comparison: most of its magnets, ordered alloys and semimetals, every crystal of over 24 atoms, and those with Pr, Nd or a noble gas.", "properties": {"valence offset": {"bar": "missed, with a mean error in a change of 0.92 eV, against a bar of 0.35 and 1.76 for predicting no change", "least_change_taken_as_resolved": "0.95 eV"}, "conduction offset": {"bar": "missed, with a mean error in a change of 0.70 eV, against a bar of 0.35 and 1.42 for predicting no change", "least_change_taken_as_resolved": "0.95 eV"}}}, "known_limit": "Where our DFT code holds a lanthanide's 4f shell in the core, it uses pslibrary's PAW files with an added f projector. That projector was set by agreement with VASP, so a repeat in VASP isn't wholly independent.", "warnings": ["The 4f electrons of Er are held in the core, as for a trivalent atom, by pslibrary's PAW files with an added f projector that was set by agreement with VASP.", "Nothing tests how far the two crystals would react in time, or whether this interface could be grown. Other faces, endings or oxygen contents can give very different values."], "substrate": {"formula": "KErS2", "space_group": "R-3m", "lattice_lengths_A": [3.98, 3.98, 21.797], "face": "(10-14)", "cells_in_the_ending": 1, "outer_planes_before_relaxing": "KErS, S at 0.4 Å, KErS at 3.0 Å", "on_the_relaxed_bare_face": "each element's outermost atom lies at a depth of 0.0 Å for K, 0.0 Å for S and 0.4 Å for Er", "hse06_gap_eV": 3.2, "r2scan_rvv10_gap_without_spin_orbit_coupling_eV": 2.67, "spin_orbit_coupling_included": true, "bare_ionisation_energy_eV": 5.35, "bare_electron_affinity_eV": 2.15}, "film": {"formula": "As2Se3", "space_group": "P2_1/c", "lattice_lengths_A": [4.306, 9.982, 12.828], "face": "(010)", "cells_in_the_ending": 1, "outer_planes_before_relaxing": "Se₂, As₂Se at 1.0 Å, As₂Se at 2.2 Å, Se₂ at 3.0 Å", "on_the_relaxed_bare_face": "each element's outermost atom lies at a depth of 0.0 Å for Se and 0.8 Å for As", "note": "The lattice lengths are the unstrained crystal's, and the bare levels the strained film's.", "hse06_gap_eV": 1.96, "r2scan_rvv10_gap_without_spin_orbit_coupling_eV": 1.47, "spin_orbit_coupling_included": true, "bare_ionisation_energy_eV": 5.64, "bare_electron_affinity_eV": 3.67}, "fit": "2 cells of As₂Se₃(010) on 3 of KErS₂(10-14), with [100] along [20-2-1], in 102.6 Å² and 184 atoms; the film is strained by +0.0% and −1.7% in the plane and +0.8% along its normal", "values": {"valence_offset_eV": 0.13, "conduction_offset_eV": -1.1, "work_of_separation_J_per_m2": 0.39, "shortest_distance_across_A": 3.16, "interface_dipole_eV": 0.42, "alignment": "between types I and II, as the two valence edges are nearly level"}, "standard_errors": {}, "definitions": {"valence_offset_eV": "The film's valence edge less the substrate's.", "conduction_offset_eV": "The film's conduction edge less the substrate's.", "work_of_separation_J_per_m2": "The energy to part the interface into two relaxed slabs, with the film still strained.", "shortest_distance_across_A": "The shortest distance between an atom of the substrate and one of the film.", "interface_dipole_eV": "How far joining raises the film's levels against the substrate's, from where a common vacuum level puts them."}, "search": ["the learned potential PET-MAD, with D3's dispersion, relaxed 32 placings, and has a work of separation of 0.42 J/m² for this one", "KErS₂ ends, before relaxing and in one cell of its face, in KErS, S at 0.4 Å, KErS at 3.0 Å", "As₂Se₃ ends, before relaxing and in one cell of its face, in Se₂, As₂Se at 1.0 Å, As₂Se at 2.2 Å, Se₂ at 3.0 Å", "the potential has no spin, and was given Y in place of Er"], "other_endings": [], "bonding": "shortest distance across 3.16 Å (Se–K, the film's atom first); contacts within 1.17 times their covalent radii and 0.7 Å of both atoms' shortest: Se–K 1.9 per nm² at 3.16–3.19 Å, Se–Er 1.9 per nm² at 3.19–3.26 Å, As–K 1.0 per nm² at 3.70 Å", "structure": {"cell_A": [[0.0, 8.597, 0.0], [-11.939, 0.0, 0.0], [0.0, 0.0, 57.6]], "symbols": "S K Er S S K Er S S K Er S S K Er S S K Er S S K Er S S K Er S S K Er S S K Er S S K Er S S K Er S S K Er S S K Er S S K Er S S K Er S S K Er S S K Er S S K Er S S K Er S S K Er S S K Er S Se Se As As Se Se As As Se Se Se Se As As Se Se As As Se Se Se Se As As Se Se As As Se Se Se Se As As Se Se As As Se Se Se Se As As Se Se As As Se Se Se Se As As Se Se As As Se Se Se Se As As Se Se As As Se Se Se Se As As Se Se As As Se Se Se Se As As Se Se As As Se Se Se Se As As Se Se As As Se Se", "substrate_atoms": 84, "positions_from_the_learned_potential_A": [[-5.97, 8.5, 6.92], [-7.95, 6.03, 6.93], [-7.96, 1.64, 7.32], [-5.97, 3.56, 7.28], [-7.96, 1.76, 9.97], [-5.97, 7.91, 10.03], [-5.97, 3.68, 10.03], [-7.96, 5.53, 10.21], [-5.97, 3.67, 12.82], [-7.96, 1.23, 13.0], [-7.96, 5.53, 13.0], [-5.97, 7.38, 13.19], [-7.96, 5.51, 15.73], [-5.97, 3.07, 15.91], [-5.97, 7.37, 15.91], [-7.96, 0.63, 16.1], [-5.97, 7.36, 18.64], [-7.96, 4.91, 18.83], [-7.96, 0.61, 18.83], [-5.97, 2.47, 19.01], [-7.97, 0.6, 21.59], [-5.96, 6.81, 21.79], [-5.97, 2.45, 21.8], [-7.94, 4.36, 21.9], [-5.94, 2.52, 24.52], [-8.01, 0.15, 24.78], [-7.97, 4.46, 24.62], [-5.95, 6.22, 24.85], [-1.99, 8.5, 6.92], [-3.97, 6.03, 6.93], [-3.98, 1.64, 7.32], [-1.99, 3.56, 7.28], [-3.98, 1.76, 9.97], [-1.99, 7.91, 10.03], [-1.99, 3.68, 10.03], [-3.98, 5.53, 10.21], [-1.99, 3.67, 12.82], [-3.98, 1.23, 13.0], [-3.98, 5.53, 13.0], [-1.99, 7.38, 13.19], [-3.98, 5.51, 15.73], [-1.99, 3.07, 15.91], [-1.99, 7.37, 15.91], [-3.98, 0.63, 16.1], [-1.99, 7.36, 18.64], [-3.98, 4.91, 18.83], [-3.98, 0.61, 18.83], [-1.99, 2.47, 19.01], [-3.98, 0.59, 21.6], [-1.99, 6.82, 21.83], [-1.99, 2.45, 21.8], [-3.98, 4.37, 21.89], [-2.02, 2.52, 24.54], [-3.98, 0.07, 25.24], [-3.98, 4.43, 24.55], [-2.01, 6.2, 24.94], [-9.95, 8.5, 6.92], [-11.93, 6.03, 6.93], [-11.94, 1.64, 7.32], [-9.95, 3.56, 7.28], [-11.94, 1.76, 9.97], [-9.95, 7.91, 10.03], [-9.95, 3.68, 10.03], [-0.0, 5.53, 10.21], [-9.95, 3.67, 12.82], [-11.94, 1.23, 13.0], [-11.94, 5.53, 13.0], [-9.95, 7.38, 13.19], [-11.94, 5.51, 15.73], [-9.95, 3.07, 15.91], [-9.95, 7.37, 15.91], [-11.94, 0.63, 16.1], [-9.95, 7.36, 18.64], [-11.94, 4.91, 18.83], [-11.94, 0.61, 18.83], [-9.95, 2.47, 19.01], [-11.93, 0.6, 21.6], [-9.95, 6.78, 21.75], [-9.95, 2.49, 21.79], [-0.03, 4.36, 21.92], [-9.95, 2.56, 24.5], [-11.88, 0.15, 24.83], [-11.92, 4.45, 24.63], [-9.95, 6.22, 24.77], [-1.27, 1.14, 50.68], [-6.55, 1.12, 50.5], [-11.53, 8.19, 49.84], [-8.22, 8.17, 49.66], [-3.94, 3.16, 49.6], [-9.91, 1.01, 48.68], [-2.26, 1.71, 48.58], [-5.53, 1.75, 48.43], [-0.6, 3.27, 47.76], [-7.23, 3.28, 47.56], [-3.68, 7.96, 45.68], [-10.27, 7.98, 45.37], [-5.36, 0.89, 44.8], [-8.63, 0.94, 44.56], [-0.97, 1.66, 44.57], [-6.94, 8.1, 43.55], [-2.66, 3.1, 43.56], [-11.33, 3.05, 43.32], [-4.31, 1.54, 42.75], [-9.65, 1.51, 42.44], [-1.32, 1.32, 40.64], [-6.65, 1.29, 40.34], [-11.57, 8.39, 39.77], [-8.3, 8.34, 39.53], [-4.02, 3.33, 39.54], [-9.99, 1.18, 38.52], [-2.33, 1.89, 38.53], [-5.6, 1.94, 38.28], [-0.68, 3.44, 37.72], [-7.28, 3.48, 37.41], [-3.68, 7.96, 35.62], [-10.27, 7.98, 35.31], [-5.36, 0.89, 34.74], [-8.63, 0.94, 34.5], [-0.97, 1.66, 34.51], [-6.94, 8.1, 33.49], [-2.66, 3.1, 33.5], [-11.33, 3.05, 33.26], [-4.31, 1.54, 32.69], [-9.65, 1.51, 32.38], [-1.44, 1.03, 30.33], [-6.49, 1.03, 30.21], [-11.6, 8.06, 29.75], [-8.23, 8.02, 29.69], [-3.97, 3.06, 28.99], [-9.93, 0.81, 28.59], [-2.23, 1.6, 28.14], [-5.69, 1.6, 28.04], [-0.45, 3.14, 27.54], [-7.48, 3.14, 27.44], [-1.27, 5.44, 50.68], [-6.55, 5.42, 50.5], [-11.53, 3.89, 49.84], [-8.22, 3.87, 49.66], [-3.94, 7.46, 49.6], [-9.91, 5.31, 48.68], [-2.26, 6.01, 48.58], [-5.53, 6.05, 48.43], [-0.6, 7.57, 47.76], [-7.23, 7.58, 47.56], [-3.68, 3.66, 45.68], [-10.27, 3.69, 45.37], [-5.36, 5.19, 44.8], [-8.63, 5.24, 44.56], [-0.97, 5.96, 44.57], [-6.94, 3.8, 43.55], [-2.66, 7.4, 43.56], [-11.33, 7.35, 43.32], [-4.31, 5.84, 42.75], [-9.65, 5.81, 42.44], [-1.32, 5.62, 40.64], [-6.65, 5.59, 40.34], [-11.57, 4.09, 39.77], [-8.3, 4.04, 39.53], [-4.02, 7.63, 39.54], [-9.99, 5.48, 38.52], [-2.33, 6.19, 38.53], [-5.6, 6.24, 38.28], [-0.68, 7.74, 37.72], [-7.28, 7.78, 37.41], [-3.68, 3.66, 35.62], [-10.27, 3.69, 35.31], [-5.36, 5.19, 34.74], [-8.63, 5.24, 34.5], [-0.97, 5.96, 34.51], [-6.94, 3.8, 33.49], [-2.66, 7.4, 33.5], [-11.33, 7.35, 33.26], [-4.31, 5.84, 32.69], [-9.65, 5.81, 32.38], [-1.41, 5.26, 30.44], [-6.5, 5.24, 30.3], [-11.56, 3.79, 29.72], [-8.28, 3.75, 29.64], [-3.97, 7.34, 29.03], [-9.94, 5.21, 28.59], [-2.26, 5.8, 28.21], [-5.65, 5.81, 28.1], [-0.49, 7.32, 27.63], [-7.43, 7.32, 27.54]], "relaxed_positions_A": [[-5.97, 8.5, 6.92], [-7.95, 6.03, 6.93], [-7.96, 1.64, 7.32], [-5.97, 3.56, 7.28], [-7.96, 1.76, 9.97], [-5.97, 7.91, 10.03], [-5.97, 3.68, 10.03], [-7.96, 5.53, 10.21], [-5.97, 3.67, 12.82], [-7.96, 1.23, 13.0], [-7.96, 5.53, 13.0], [-5.97, 7.38, 13.19], [-7.96, 5.51, 15.73], [-5.97, 3.07, 15.91], [-5.97, 7.37, 15.91], [-7.96, 0.63, 16.1], [-5.97, 7.36, 18.64], [-7.96, 4.91, 18.83], [-7.96, 0.61, 18.83], [-5.97, 2.47, 19.01], [-7.97, 0.62, 21.56], [-5.97, 6.81, 21.76], [-5.97, 2.44, 21.75], [-7.94, 4.33, 21.87], [-5.94, 2.52, 24.47], [-8.02, 0.13, 24.72], [-7.99, 4.42, 24.51], [-5.96, 6.16, 24.82], [-1.99, 8.5, 6.92], [-3.97, 6.03, 6.93], [-3.98, 1.64, 7.32], [-1.99, 3.56, 7.28], [-3.98, 1.76, 9.97], [-1.99, 7.91, 10.03], [-1.99, 3.68, 10.03], [-3.98, 5.53, 10.21], [-1.99, 3.67, 12.82], [-3.98, 1.23, 13.0], [-3.98, 5.53, 13.0], [-1.99, 7.38, 13.19], [-3.98, 5.51, 15.73], [-1.99, 3.07, 15.91], [-1.99, 7.37, 15.91], [-3.98, 0.63, 16.1], [-1.99, 7.36, 18.64], [-3.98, 4.91, 18.83], [-3.98, 0.61, 18.83], [-1.99, 2.47, 19.01], [-3.98, 0.61, 21.58], [-1.99, 6.81, 21.8], [-1.99, 2.43, 21.76], [-3.97, 4.33, 21.87], [-2.02, 2.51, 24.5], [-3.99, 0.05, 25.09], [-3.99, 4.4, 24.46], [-2.01, 6.14, 24.92], [-9.95, 8.5, 6.92], [-11.93, 6.03, 6.93], [-11.94, 1.64, 7.32], [-9.95, 3.56, 7.28], [-11.94, 1.76, 9.97], [-9.95, 7.91, 10.03], [-9.95, 3.68, 10.03], [-0.0, 5.53, 10.21], [-9.95, 3.67, 12.82], [-11.94, 1.23, 13.0], [-11.94, 5.53, 13.0], [-9.95, 7.38, 13.19], [-11.94, 5.51, 15.73], [-9.95, 3.07, 15.91], [-9.95, 7.37, 15.91], [-11.94, 0.63, 16.1], [-9.95, 7.36, 18.64], [-11.94, 4.91, 18.83], [-11.94, 0.61, 18.83], [-9.95, 2.47, 19.01], [-11.93, 0.62, 21.57], [-9.95, 6.78, 21.73], [-9.95, 2.47, 21.74], [-0.03, 4.33, 21.89], [-9.95, 2.55, 24.44], [-11.89, 0.13, 24.77], [-11.92, 4.41, 24.53], [-9.96, 6.16, 24.76], [-1.18, 0.99, 50.63], [-6.46, 0.98, 50.45], [-11.45, 8.04, 49.79], [-8.13, 8.02, 49.62], [-3.85, 3.02, 49.55], [-9.82, 0.87, 48.63], [-2.17, 1.56, 48.53], [-5.44, 1.6, 48.38], [-0.51, 3.13, 47.71], [-7.14, 3.14, 47.51], [-3.59, 7.81, 45.63], [-10.18, 7.84, 45.32], [-5.27, 0.75, 44.75], [-8.54, 0.8, 44.51], [-0.88, 1.52, 44.52], [-6.85, 7.95, 43.5], [-2.57, 2.95, 43.51], [-11.24, 2.9, 43.27], [-4.22, 1.4, 42.7], [-9.56, 1.37, 42.4], [-1.23, 1.18, 40.6], [-6.56, 1.15, 40.29], [-11.48, 8.24, 39.72], [-8.21, 8.19, 39.48], [-3.93, 3.18, 39.49], [-9.9, 1.03, 38.47], [-2.25, 1.74, 38.48], [-5.51, 1.79, 38.24], [-0.59, 3.3, 37.67], [-7.19, 3.33, 37.37], [-3.59, 7.81, 35.57], [-10.18, 7.84, 35.26], [-5.27, 0.75, 34.7], [-8.54, 0.8, 34.45], [-0.88, 1.52, 34.46], [-6.85, 7.95, 33.45], [-2.57, 2.95, 33.46], [-11.24, 2.9, 33.21], [-4.22, 1.4, 32.65], [-9.56, 1.37, 32.34], [-1.44, 1.01, 30.28], [-6.49, 1.02, 30.15], [-11.6, 8.05, 29.72], [-8.22, 8.01, 29.64], [-3.98, 3.02, 29.04], [-9.93, 0.8, 28.55], [-2.24, 1.6, 28.09], [-5.69, 1.61, 27.98], [-0.44, 3.14, 27.51], [-7.49, 3.14, 27.39], [-1.18, 5.29, 50.63], [-6.46, 5.28, 50.45], [-11.45, 3.74, 49.79], [-8.13, 3.72, 49.62], [-3.85, 7.31, 49.55], [-9.82, 5.17, 48.63], [-2.17, 5.86, 48.53], [-5.44, 5.9, 48.38], [-0.51, 7.42, 47.71], [-7.14, 7.43, 47.51], [-3.59, 3.52, 45.63], [-10.18, 3.54, 45.32], [-5.27, 5.05, 44.75], [-8.54, 5.09, 44.51], [-0.88, 5.82, 44.52], [-6.85, 3.65, 43.5], [-2.57, 7.25, 43.51], [-11.24, 7.2, 43.27], [-4.22, 5.7, 42.7], [-9.56, 5.66, 42.4], [-1.23, 5.48, 40.6], [-6.56, 5.45, 40.29], [-11.48, 3.94, 39.72], [-8.21, 3.9, 39.48], [-3.93, 7.48, 39.49], [-9.9, 5.33, 38.47], [-2.25, 6.04, 38.48], [-5.51, 6.09, 38.24], [-0.59, 7.59, 37.67], [-7.19, 7.63, 37.37], [-3.59, 3.52, 35.57], [-10.18, 3.54, 35.26], [-5.27, 5.05, 34.7], [-8.54, 5.09, 34.45], [-0.88, 5.82, 34.46], [-6.85, 3.65, 33.45], [-2.57, 7.25, 33.46], [-11.24, 7.2, 33.21], [-4.22, 5.7, 32.65], [-9.56, 5.66, 32.34], [-1.43, 5.24, 30.4], [-6.49, 5.23, 30.25], [-11.56, 3.79, 29.7], [-8.27, 3.74, 29.61], [-3.97, 7.31, 29.04], [-9.93, 5.21, 28.58], [-2.26, 5.81, 28.17], [-5.66, 5.82, 28.05], [-0.48, 7.31, 27.59], [-7.44, 7.31, 27.48]], "largest_force_eV_per_A": 0.033}, "run_times": ["structure search with the learned potential PET-MAD and D3 (184 atoms): 330 s on 16 vCPUs (AMD EPYC).", "r²SCAN+rVV10 potentials and edges of a bulk crystal in our DFT code, 2 runs (4 to 20 atoms): 4 to 7 s each on 16 vCPUs (AMD EPYC).", "HSE06 band edges of a bulk crystal in our DFT code (4 atoms): 20 s on 16 vCPUs (AMD EPYC).", "HSE06 band edges of a bulk crystal in our DFT code (20 atoms): 35 s on 16 vCPUs (AMD EPYC).", "r²SCAN+rVV10 relaxation of a slab in our DFT code, 3 runs (84 to 184 atoms): 121 to 690 s each on 16 vCPUs (Intel Xeon).", "r²SCAN+rVV10 single point of a slab in our DFT code, 3 runs (84 to 184 atoms): 90 to 1,578 s each on 16 vCPUs (Intel Xeon)."]}